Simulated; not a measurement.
{"formula": "Ra3HfSn2O9", "space_group": "P-3m1", "property": "Bader charges", "method": {"name": "r²SCAN, with Bader's analysis of the density", "program": "our DFT code", "known_error": "In our tests on over 100 crystals, our DFT code's and VASP's mean charges of an element differed by 0.01 e in the median, and by about 0.3 e at most, in perchlorates, where our DFT code's match a calculation with all the electrons."}, "notes": ["A Bader charge is not an oxidation state: in a salt it's usually smaller, and in an alloy it also counts how the atoms share the space.", "Our own script averages the atoms' charges, and gives any maximum of the density on a bond between two like atoms of a non-metal or metalloid to those atoms.", "The values leave out spin–orbit coupling.", "The remaining notes are on the crystal's structure and ground state.", "Nearly all the compounds of Ra from which the hull is built are copies of like elements' compounds, so a missing competing phase is likelier than usual.", "The gap in r²SCAN is typically 20 to 30% too narrow, by our tests."], "structure": {"cell": {"a": 5.928, "c": 7.261}, "sites": [["Ra", "1a", 0, 0, 0], ["Ra", "2d", "1/3", "2/3", 0.3304], ["Hf", "1b", 0, 0, 0.5], ["Sn", "2d", "1/3", "2/3", 0.8325], ["O", "3e", 0.5, 0, 0], ["O", "6i", 0.1669, 0.8331, 0.6669]], "relaxed_in": "r²SCAN", "starting_structure": "a guess, made by putting other elements into another crystal's structure, with its cell estimated from like compounds, by learned potentials and a fit to DFT's volumes"}, "values": {"mean_charges_e": {"Ra": 1.61, "Hf": 2.68, "Sn": 2.54, "O": -1.4}, "mean_basin_volumes_Å3": {"Ra": 24.1, "Hf": 9.9, "Sn": 9.9, "O": 13.2}}, "ground_state": {"method": "r²SCAN", "program": "our DFT code", "energy_above_hull_meV_per_atom": 0, "magnetic_order": "none"}, "run_times": {"this_property": ["Our DFT code, r²SCAN single point with Bader charges (15 atoms, 240 k-points): 47 s on 4 vCPUs (Intel Xeon)."]}}